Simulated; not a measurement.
{"formula": "Y2Pd4InSn3", "space_group": "P-4m2", "property": "orbital make-up of the electronic states", "method": {"name": "r²SCAN, with Löwdin's projections of the states", "program": "our DFT code", "known_error": "In our tests on 61 crystals, our DFT code and VASP agreed within 0.05 eV on a centre and 1 point on a share nine times in ten, but another choice of orbitals often changes a share by 10 to 60% of itself, and typically moves a centre by 0.1 eV, or by 0.3 for an early metal's d and 0.7 for a metal's p."}, "notes": ["Our DFT code projects the states on free atoms' orbitals, made orthogonal by Löwdin's method, and our own script averages over energy, so counts and shares are approximate.", "A shell's centre is the mean energy of the middle 80% of its filled states, over all its element's atoms, and its marks are the means around their 10% and 90% points. Its count includes its share of the bonds, so a formally empty shell has one too.", "Energies are from the Fermi level, and states are counted down to −12 eV, or −17 for Y 4d, In 5s, In 5p, Sn 5s and Sn 5p. A shell may have gaps between its marks, so its centre is a mean and needn't be a level. Weight in a distant band can pull a mark far out, and the centre too.", "Densities of states are of both spins, and are converged to about 5%, except beside narrow peaks and in dips. Those at the Fermi level are averaged over about 0.1 eV, so beside a steep edge they take in its tail.", "The rest of the states lies in shells that aren't named, such as most elements' outer s, or in no orbital, as between the atoms. Most metals' empty p shells aren't projected on, so their neighbours' counts and shares take in part of that weight.", "The d shell of Y is wide enough to take in part of the neighbours' states, so its weight in the filled states and at the Fermi level can be too high.", "These states are calculated without spin–orbit coupling, which would split In 5p and Sn 5p."], "values": {"filled_shells": {"Y 4d": {"electrons_per_atom": 1.9, "centre_eV": -2.05, "lower_mark_eV": -6.3, "upper_mark_eV": -0.2}, "Pd 4d": {"electrons_per_atom": 9.3, "centre_eV": -3.41, "lower_mark_eV": -4.7, "upper_mark_eV": -2.0}, "In 5s": {"electrons_per_atom": 1.1, "centre_eV": -6.1, "lower_mark_eV": -9.2, "upper_mark_eV": -1.7}, "In 5p": {"electrons_per_atom": 2.2, "centre_eV": -3.21, "lower_mark_eV": -8.1, "upper_mark_eV": -0.5}, "Sn 5s": {"electrons_per_atom": 1.3, "centre_eV": -7.95, "lower_mark_eV": -9.3, "upper_mark_eV": -2.8}, "Sn 5p": {"electrons_per_atom": 2.9, "centre_eV": -3.05, "lower_mark_eV": -5.4, "upper_mark_eV": -0.5}}, "states_at_the_fermi_level_per_eV_per_atom": 0.48, "mean_states_per_eV_per_atom_in_ranges_from_the_fermi_level": {"−1.5 to 0 eV": 0.54, "−0.3 to 0 eV": 0.5, "0 to 0.3 eV": 0.48, "0 to 1.5 eV": 0.4}, "shares_at_the_fermi_level_percent": {"Y 4d": 34, "Sn 5p": 28, "Pd 4d": 21, "In 5p": 7, "Sn 5s": 2, "In 5s": 1, "the rest": 6}, "states_at_the_fermi_level_per_eV_per_atom_of_its_element": {"Y 4d": 0.81, "Pd 4d": 0.26, "In 5s": 0.042, "In 5p": 0.34, "Sn 5s": 0.034, "Sn 5p": 0.45}}, "structure": {"cell": {"a": 4.404, "c": 11.085}, "sites": [["Y", "2g", 0, 0.5, 0.2441], ["Pd", "1a", 0, 0, 0], ["Pd", "1b", 0.5, 0.5, 0], ["Pd", "2g", 0, 0.5, 0.6392], ["In", "1c", 0.5, 0.5, 0.5], ["Sn", "1d", 0, 0, 0.5], ["Sn", "2g", 0, 0.5, 0.8691]], "relaxed_in": "r²SCAN", "starting_structure": "a guess, made by putting other elements into a known structure and scaling its cell"}, "ground_state": {"method": "r²SCAN", "program": "our DFT code", "energy_above_hull_meV_per_atom": 69, "magnetic_order": "none"}, "notes_on_the_results": {"notes": ["Within 1.5 eV of the Fermi level the density of states, per eV and atom and averaged over about 0.1 eV, is highest (0.71) at −0.65 eV. Within 1.5 eV of the Fermi level it is lowest (0.31) at +1.45 eV."]}, "run_times": {"this_property": ["Our DFT code, r²SCAN single point with density of states (10 atoms, 256 k-points, 1,350-point k-mesh for the density of states): 35 s on 16 vCPUs (AMD EPYC)."]}}